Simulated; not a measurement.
{"series": "Adsorption of PH3 on bare oxides, beyond DFT", "what_changes": "the oxide", "about": "These values are gathered from the members' own records, and the series may have further members that aren't given here. A pair of members is compared in the methods that have both. The methods disagree on it if two put it in opposite orders, each by more than any stated margin, and it's otherwise too close to tell if one is within that margin. Signs are counted likewise. A percentage is null where the mean size is within the margin. Agreement between methods doesn't show that they're right.", "quantities": [{"quantity": "adsorption energy, in eV", "methods_and_checks": ["Plane-wave PAW DFT, with one adsorbate in a periodic slab's cell. A learned potential proposed the poses, r²SCAN+rVV10 relaxed the best, and the other functionals took its lowest structure, which they relaxed again on metals and left as it was elsewhere, so another form may be lower in them. Each value is for the lowest structure found in which the adsorbate stays whole, counted from the clean slab and the free adsorbate, and is negative for binding. A member that reacted in every start, or in effect in its lowest structure, is missing. Reactions weren't searched for and no barrier was calculated, so a member with no remark on a lower product may be only metastable too. Members can also differ in their cell, as each one's coverage shows, and unlike surfaces in their slab's thickness and in how fully they're ended. The methods beyond DFT are single points on r²SCAN+rVV10's structures. The RPA takes the whole slab and PBEsol's orbitals, and rSE adds renormalised single excitations. A CCSD(T)-corrected value is RPA+rSE's on the slab, or failing that r²SCAN+rVV10's, plus CCSD(T)'s difference from it on a capped cluster."], "members": [{"member": "bare α-Al₂O₃(0001)", "note": "0.7 per nm²; P bonded to the surface's Al at 2.47 Å; in r²SCAN+rVV10 its class is unchecked against measurements; in RPA+rSE its class is unchecked against measurements", "RPA+rSE": -0.95, "RPA": -0.82, "r²SCAN+rVV10": -0.96, "rev-vdW-DF2": -0.87, "RPBE-D3": -0.86, "HSE06-D3": -1.07, "ωB97M-V": -0.89}, {"member": "bare monoclinic ZrO₂(-111)", "note": "0.8 per nm²; P bonded to the surface's Zr at 2.88 Å; in r²SCAN+rVV10 its class is unchecked against measurements; in RPA+rSE its class is unchecked against measurements", "RPA+rSE": -0.74, "RPA": -0.63, "r²SCAN+rVV10": -0.7, "rev-vdW-DF2": -0.63, "RPBE-D3": -0.59, "HSE06-D3": -0.82, "ωB97M-V": -0.71}, {"member": "bare monoclinic HfO₂(-111)", "note": "0.8 per nm²; P bonded to the surface's Hf at 2.83 Å; in r²SCAN+rVV10 its class is unchecked against measurements; in RPA+rSE its class is unchecked against measurements", "RPA+rSE": -0.81, "RPA": -0.68, "r²SCAN+rVV10": -0.77, "rev-vdW-DF2": -0.68, "RPBE-D3": -0.65, "HSE06-D3": -0.86, "ωB97M-V": -0.76}], "agreement": {"margin": 0.05, "all methods": {"on_each_member's_sign": {"agree": 3, "disagree": 0}, "on_each_pair's_order": {"agree": 2, "disagree": 0, "too_close_to_tell": 1}}, "RPA against RPA+rSE": {"on_each_member's_sign": {"agree": 3, "disagree": 0}, "on_each_pair's_order": {"agree": 2, "disagree": 0, "too_close_to_tell": 1}, "mean_difference": 0.123, "mean_absolute_difference_as_percent_of_the_mean_size": 14.8, "mean_absolute_difference_in_changes_between_members_as_percent_of_their_mean_size": 9.5}, "r²SCAN+rVV10 against RPA+rSE": {"on_each_member's_sign": {"agree": 3, "disagree": 0}, "on_each_pair's_order": {"agree": 3, "disagree": 0}, "mean_difference": 0.0233, "mean_absolute_difference_as_percent_of_the_mean_size": 3.6, "mean_absolute_difference_in_changes_between_members_as_percent_of_their_mean_size": 23.8}, "rev-vdW-DF2 against RPA+rSE": {"on_each_member's_sign": {"agree": 3, "disagree": 0}, "on_each_pair's_order": {"agree": 2, "disagree": 0, "too_close_to_tell": 1}, "mean_difference": 0.107, "mean_absolute_difference_as_percent_of_the_mean_size": 12.8, "mean_absolute_difference_in_changes_between_members_as_percent_of_their_mean_size": 23.8}, "RPBE-D3 against RPA+rSE": {"on_each_member's_sign": {"agree": 3, "disagree": 0}, "on_each_pair's_order": {"agree": 3, "disagree": 0}, "mean_difference": 0.133, "mean_absolute_difference_as_percent_of_the_mean_size": 16.0, "mean_absolute_difference_in_changes_between_members_as_percent_of_their_mean_size": 33.3}, "HSE06-D3 against RPA+rSE": {"on_each_member's_sign": {"agree": 3, "disagree": 0}, "on_each_pair's_order": {"agree": 2, "disagree": 0, "too_close_to_tell": 1}, "mean_difference": -0.0833, "mean_absolute_difference_as_percent_of_the_mean_size": 10.0, "mean_absolute_difference_in_changes_between_members_as_percent_of_their_mean_size": 33.3}, "ωB97M-V against RPA+rSE": {"on_each_member's_sign": {"agree": 3, "disagree": 0}, "on_each_pair's_order": {"agree": 2, "disagree": 0, "too_close_to_tell": 1}, "mean_difference": 0.0467, "mean_absolute_difference_as_percent_of_the_mean_size": 5.6, "mean_absolute_difference_in_changes_between_members_as_percent_of_their_mean_size": 14.3}}}]}